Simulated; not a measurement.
{"formula": "Cs2H2As2O7", "space_group": "C2/c", "property": "band gap", "method": {"name": "HSE06, without phonons or spin–orbit coupling, but for the values that name the coupling", "program": "dft", "known_error": "In our tests on crystals other than halides to which it gave 4 to 6 eV, HSE06 missed 14 measured band gaps by 0.4 eV on average, nearly always too narrow, and 28 edges of absorption by as much, either way."}, "structure": {"cell": {"a": 8.193, "b": 9.238, "c": 11.835, "beta": 90.73}, "sites": [["Cs", "8f", 0.007, 0.2287, 0.021], ["H", "8f", 0.1775, 0.1991, 0.7365], ["As", "8f", 0.1907, 0.4875, 0.7364], ["O", "4e", 0, 0.4215, 0.25], ["O", "8f", 0.1858, 0.3357, 0.811], ["O", "8f", 0.1862, 0.107, 0.6893], ["O", "8f", 0.232, 0.4804, 0.6009]], "relaxed_in": "r²SCAN", "starting_structure": "a guess, made by putting other elements into another crystal's structure, and relaxing or resizing it with learned potentials"}, "values": {"band_gap_eV": 5.78, "gap_type": "direct", "valence_top_at": "Γ", "conduction_bottom_at": "Γ", "least_direct_gap_eV": 5.78, "band_gap_with_spin_orbit_eV": 5.78}, "ground_state": {"method": "r²SCAN", "program": "dft", "energy_above_hull_meV_per_atom": 0, "band_gap_eV": 4.61, "magnetic_order": "none"}, "notes_on_the_results": {"notes": ["Spin–orbit coupling doesn't change the gap in r²SCAN on this structure, and so is taken not to change HSE06's."]}, "run_times": {"this_property": ["HSE06 single point with band energies (26 atoms, 16 k-points, bands at 3 k-points): 45 s on 16 vCPUs (Intel Xeon).", "r²SCAN+SOC single point with band energies (26 atoms, 24 k-points, with a search for the band edges over many further k-points): 28 s on 16 vCPUs (Intel Xeon).", "Together these used 19 vCPU-minutes.", "Of these, the runs added for a study of the band edges with spin–orbit coupling (methods run: r²SCAN+SOC) used 7.5 vCPU-minutes.", "A calculation may also rest on runs that weren't added for it."]}}